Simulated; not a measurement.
{"title": "Diffusion of B through Zr, as an interstitial", "series": ["B in elemental metals, between the sites", "Light impurities in Zr, between the sites"], "method": "Plane-wave PAW DFT in VASP 6.6.1, in a neutral periodic cell of the ideal crystal, of fixed size, with no spin–orbit coupling. The supercells have no spin, though PBEsol tested the guest's main structures for a moment. The learned potentials PET-MAD-S 1.6 and PET-OMat-S 1.0 proposed structures and shaped the optimiser's steps, and give none of the values. r²SCAN relaxed them with quicker settings: a coarse 2×2×2 k-mesh, a smearing of 0.2 eV, a cutoff of 400 eV, and softer PAW datasets, some with fewer semicore shells. Those also gave the guest's force constants, by central differences with the host held still. Its final energies are single points at 500 eV, with the recommended or harder datasets, on a 5×5×4 mesh in the coarse mesh's density (Harris's energy), extrapolated from a smearing of 0.1 eV to none. For those each structure was given any symmetry that it had within 0.1 Å, and stretched to those datasets' lattice, which was relaxed at 800 eV. r²SCAN+rVV10, PBEsol and RPBE gave single points at those structures on the coarse mesh, stretched to each one's own lattice (for r²SCAN+rVV10 only to first order, by the pressure), and take r²SCAN's correction for the mesh and its force constants. Each relaxed its own gases and elements.", "search": "Between them the potentials found 6 forms and tried 29 paths. r²SCAN's runs on those that could matter numbered 7 for single points, 1 for relaxations and 2 for searches for saddles. Each new saddle that converged was followed down to its ends. Twenty random cases were searched again, harder and from another seed but with the same potentials. They gave no path that was over 0.02 eV (1%) lower. The guest may push out a host atom that stays near, but the crystal has no other defect. In a real film, grain boundaries are often much faster than the lattice.", "definitions": "A migration barrier is the highest saddle of the lowest path found on which the guest can travel without end in those directions, over its lowest form. Directions are on the conventional cell's three axes. The diffusivity is a lone interstitial's, from harmonic transition-state theory for each hop found, summed over the crystal's network of them. It counts only the guest's own vibrations, and leaves out the host's, tunnelling, recrossing, expansion, melting and changes of phase. The theory fails where a barrier is under a few kT, and an error of 0.1 eV is 0.75 decades at 400 °C. The activation energy and D₀ are those of the tangent to ln D against 1/kT. The permeability is the interstitials' steady flux times a film's thickness, with 1 bar of each named gas on one side and no guest on the other. It assumes a dilute solution, surfaces in equilibrium with the gases, and that no compound of the guest forms, so under a reactive gas it's only a coefficient, to be scaled down to the guest's real activity. A relaxation volume is the defect's swelling of the crystal at a fixed shape: the rise in the cell's pressure times its volume, over the bulk modulus for an even scaling of the perfect crystal. A free crystal's can differ much where the crystal is anisotropic or its atoms shift under pressure, and a small one even in sign. The strain energy is roughly what the even swelling would release, and hasn't been taken off.", "known_errors": "The main method was set against measurements of B, C, N or O in metals, few of which are the metals of chips: 17 activation energies were off by 11% on average (0.16 eV, at worst 0.59, and 8 too high), and their changes between hosts by 43%, with the right sign in 26 of the 27 large ones; 14 diffusivities were off by 1.3 decades on average (at worst 2.8, and 2 too high). That missed our marks for the diffusivities. Any other quantity here is unchecked. In tests, a still finer mesh moved barriers by up to 0.04 eV (3%) in eight cases, harder datasets at 600 eV by up to 0.01 eV (1%) in six, and a self-consistent density by as much in five. The fine mesh's own correction can be 0.2 eV (about 10%), so the path that the coarse one chose may not be quite the lowest. The cell's size wasn't tested. Relaxation volumes come from the coarse mesh, and were up to 12% off for five interstitials, and probably about 20% for copper's vacancy, though one doubtful test gave 50%. A hop that seemed to lie well under the highest had only one single point, which can miss its top.", "host": {"name": "Zr", "structure": "hexagonal close-packed", "space_group": "P6_3/mmc (194)", "r²SCAN lattice constants, Å": [3.245, 3.245, 5.156], "r²SCAN bulk modulus, under a uniform stretch with no relaxation, GPa": 96, "supercell": "96 sites, about 13 Å or more from their images"}, "values": {"migration barrier within the (0 0 1) plane, eV": {"static": {"r²SCAN": 1.55, "r²SCAN+rVV10": 1.53, "PBEsol": 1.25, "RPBE": 1.47}, "with zero-point energies": {"r²SCAN": 1.51, "r²SCAN+rVV10": 1.5, "PBEsol": 1.21, "RPBE": 1.43}}, "migration barrier in all three dimensions, eV": {"static": {"r²SCAN": 1.65, "r²SCAN+rVV10": 1.63, "PBEsol": 1.42, "RPBE": 1.59}, "with zero-point energies": {"r²SCAN": 1.62, "r²SCAN+rVV10": 1.6, "PBEsol": 1.38, "RPBE": 1.55}}, "agreement": "r²SCAN, r²SCAN+rVV10, PBEsol and RPBE put the lowest static barrier from 1.25 to 1.55 eV, a spread of 19% of r²SCAN's value.", "diffusivity in the fastest direction": {"direction, in r²SCAN at 400 °C": "within the (0 0 1) plane", "log₁₀ D, with D in m²/s": {"100 °C": {"r²SCAN": -26.4, "r²SCAN+rVV10": -26.2, "PBEsol": -22.4, "RPBE": -25.3}, "400 °C": {"r²SCAN": -17.1, "r²SCAN+rVV10": -17.0, "PBEsol": -14.9, "RPBE": -16.5}, "800 °C": {"r²SCAN": -12.8, "r²SCAN+rVV10": -12.8, "PBEsol": -11.4, "RPBE": -12.5}}, "activation energy at 400 °C, eV": {"r²SCAN": 1.54, "r²SCAN+rVV10": 1.53, "PBEsol": 1.24, "RPBE": 1.46}, "log₁₀ D₀ at 400 °C, with D₀ in m²/s": {"r²SCAN": -5.6, "r²SCAN+rVV10": -5.6, "PBEsol": -5.6, "RPBE": -5.6}}, "diffusivity in the slowest direction": {"direction, in r²SCAN at 400 °C": "along [0 0 1]", "log₁₀ D, with D in m²/s": {"100 °C": {"r²SCAN": -28.0, "r²SCAN+rVV10": -27.8, "PBEsol": -24.8, "RPBE": -27.1}, "400 °C": {"r²SCAN": -18.1, "r²SCAN+rVV10": -18.0, "PBEsol": -16.4, "RPBE": -17.6}, "800 °C": {"r²SCAN": -13.5, "r²SCAN+rVV10": -13.5, "PBEsol": -12.4, "RPBE": -13.2}}, "activation energy at 400 °C, eV": {"r²SCAN": 1.64, "r²SCAN+rVV10": 1.63, "PBEsol": 1.41, "RPBE": 1.58}, "log₁₀ D₀ at 400 °C, with D₀ in m²/s": {"r²SCAN": -5.8, "r²SCAN+rVV10": -5.8, "PBEsol": -5.8, "RPBE": -5.8}}, "log₁₀ of the permeability in the fastest direction, in atoms m⁻¹ s⁻¹": {"under B₂H₆ and H₂": {"100 °C": {"r²SCAN": 17.1, "r²SCAN+rVV10": 18.2, "PBEsol": 19.5, "RPBE": 17.1}, "400 °C": {"r²SCAN": 22.1, "r²SCAN+rVV10": 22.7, "PBEsol": 23.4, "RPBE": 22.1}, "800 °C": {"r²SCAN": 24.5, "r²SCAN+rVV10": 24.9, "PBEsol": 25.3, "RPBE": 24.5}}}}, "the lowest form, in r²SCAN": {"form": "The guest lies 2.27 Å from the nearest site, which is one of Zr.", "guest's nearest atoms' distances, Å": {"Zr": [2.33, 2.33, 2.33, 2.33, 2.33, 2.33]}, "guest's Bader charge, e": -2.15, "guest's Bader volume, Å³": 15.9, "quanta of the guest's vibrations, meV": [65, 65, 66], "relaxation volume, Å³": 11.2, "strain energy of the fixed cell, eV": 0.02, "atoms around the guest (x y z from it, Å)": "Zr 0.00 1.90 -1.35; Zr -1.65 -0.95 -1.35; Zr 1.65 -0.95 -1.35; Zr -1.65 0.95 1.35; Zr 1.65 0.95 1.35; Zr 0.00 -1.90 1.35; Zr -3.27 1.89 -1.31; Zr 3.27 1.89 -1.31"}, "the highest saddle for travel within the (0 0 1) plane, in r²SCAN": {"on a hop in which": "the guest moves 3.24 Å", "form": "The guest lies 1.59 Å from the nearest site, which is one of Zr.", "guest's nearest atoms' distances, Å": {"Zr": [2.27, 2.27, 2.48, 2.48, 2.48, 2.48]}, "guest's Bader charge, e": -2.06, "guest's Bader volume, Å³": 16.8, "quanta of the guest's vibrations across the path, meV": [56, 74], "relaxation volume, Å³": 8.1, "strain energy of the fixed cell, eV": 0.01, "atoms around the guest (x y z from it, Å)": "Zr 0.00 -1.35 -1.82; Zr 0.00 1.35 1.82; Zr -1.53 1.63 -1.09; Zr 1.53 1.63 -1.09; Zr 1.53 -1.63 1.09; Zr -1.53 -1.63 1.09; Zr 3.29 -1.02 -1.33; Zr -3.29 -1.02 -1.33"}, "the highest saddle for travel in all three dimensions, in r²SCAN": {"on a hop in which": "the guest moves 1.79 Å", "form": "The guest lies 1.68 Å from the nearest site, which is one of Zr.", "guest's nearest atoms' distances, Å": {"Zr": [2.23, 2.23, 2.38, 2.5, 2.56, 2.81]}, "guest's Bader charge, e": -1.92, "guest's Bader volume, Å³": 16.5, "quanta of the guest's vibrations across the path, meV": [53, 78], "relaxation volume, Å³": 7.7, "strain energy of the fixed cell, eV": 0.01, "atoms around the guest (x y z from it, Å)": "Zr -1.04 1.92 0.46; Zr 1.14 -1.86 0.46; Zr -0.80 -0.46 -2.19; Zr 2.12 1.22 0.53; Zr -2.20 -1.27 0.30; Zr -0.59 -0.34 2.72; Zr 0.74 2.35 -2.10; Zr 2.41 -0.53 -2.10"}, "path": {"about": "These hops can be repeated without end, with any steps between forms that differ by under 0.35 Å, which are taken to have no barrier and aren't listed. Energies here are r²SCAN's with the quicker settings, which can be 0.1 eV or more off, over form A, which is the lowest. A form with no energy wasn't fully relaxed in DFT, and its shape may be a learned potential's.", "forms": {"A": {"energy, eV": 0.0, "form": "The guest lies 2.27 Å from the nearest site, which is one of Zr.", "guest's nearest atoms' distances, Å": {"Zr": [2.33, 2.33, 2.33, 2.33, 2.33, 2.33]}}}, "hops": [{"from": "A", "to": "A", "in which": "the guest moves 3.24 Å", "top, eV": 1.49}]}, "run_times": ["a perfect crystal, relaxed in r²SCAN in VASP, 4 runs (2 to 12 atoms): 58 to 417 s each on 32 vCPUs (AMD EPYC, Intel Xeon).", "a perfect crystal, relaxed in PBEsol in VASP, 3 runs (2 to 12 atoms): 96 to 209 s each on 32 vCPUs (AMD EPYC, Intel Xeon).", "a perfect crystal, relaxed in RPBE in VASP, 3 runs (2 to 12 atoms): 82 to 324 s each on 32 vCPUs (AMD EPYC).", "a perfect crystal, relaxed in r²SCAN+rVV10 in VASP, 3 runs (2 to 12 atoms): 216 to 400 s each on 32 vCPUs (AMD EPYC, Intel Xeon).", "a reference gas, relaxed in r²SCAN in VASP, with its vibrations, 2 runs (2 to 8 atoms): 197 to 926 s each on 16 vCPUs (AMD EPYC).", "a reference gas, relaxed in PBEsol in VASP, with its vibrations, 2 runs (2 to 8 atoms): 195 to 347 s each on 16 vCPUs (AMD EPYC).", "a reference gas, relaxed in RPBE in VASP, with its vibrations, 2 runs (2 to 8 atoms): 90 to 338 s each on 16 vCPUs (AMD EPYC).", "a reference gas, relaxed in r²SCAN+rVV10 in VASP, with its vibrations, 2 runs (2 to 8 atoms): 550 to 2,376 s each on 16 vCPUs (AMD EPYC).", "single points in r²SCAN and r²SCAN+rVV10 in VASP, with Bader charges by critic2, and r²SCAN's levels on the fine mesh, 4 runs (96 to 97 atoms): 4,194 to 10,391 s each on 32 vCPUs (AMD EPYC).", "a PBEsol single point in VASP, on the coarse mesh, 4 runs (96 to 97 atoms): 972 to 1,867 s each on 16 vCPUs (AMD EPYC).", "a RPBE single point in VASP, on the coarse mesh, 4 runs (96 to 97 atoms): 1,119 to 1,568 s each on 16 vCPUs (AMD EPYC, Intel Xeon).", "a search for forms and paths with the learned potential PET-MAD-S 1.6, which only proposes structures (97 atoms): 291 s on 8 vCPUs (AMD EPYC).", "a search for forms and paths with the learned potential PET-OMat-S 1.0, which only proposes structures (97 atoms): 162 s on 8 vCPUs (AMD EPYC).", "the choice of the next runs, with any further paths from the learned potential PET-MAD-S 1.6, 4 runs: 1 to 2 s each on 4 vCPUs (AMD EPYC, Intel Xeon).", "a r²SCAN single point in VASP, to screen a proposed structure, 7 runs (97 atoms): 1,133 to 2,355 s each on 16 vCPUs (AMD EPYC).", "a r²SCAN relaxation in VASP, with the guest's force constants (97 atoms): 5,156 s on 32 vCPUs (AMD EPYC).", "a r²SCAN search for a saddle in VASP, with the guest's force constants and a descent to its ends, 2 runs (97 atoms): 15,015 to 16,004 s each on 32 vCPUs (AMD EPYC).", "PBEsol single points in VASP, with and without spin, 2 runs (97 atoms): 3,682 to 4,539 s each on 16 vCPUs (AMD EPYC)."]}